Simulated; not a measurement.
{"material": "amorphous Si₈₇Al₁₃ oxynitride with 29% N", "family": "silicate, aluminate and oxynitride glasses", "design": {"Al": 13, "Mg": 0, "Sr": 0, "La": 0, "Y": 0, "Sc": 0, "Ta": 0, "Ti": 0, "nitrogen": 29}, "nominal_atomic_percent": {"Si": 32.34, "Al": 4.83, "O": 44.61, "N": 18.22}, "method": "One small cell of this glass, which a learned potential quenched from the melt. r²SCAN in the DFT code relaxed the atoms without spin, in a cell whose volume the potential had set, and HSE06 was run on the result. A gap lies between a cell's highest filled and lowest empty levels at Γ, so tail and defect states count. The formation energy is from the elements' crystals and O₂ and N₂ molecules, with no correction. The quench is many orders of magnitude faster than any real melt's, and the glass has no hydrogen or pores, so a deposited film may be denser or lighter. This composition may crystallise, unmix or lose nitrogen when it is really melted.", "check_against_measurements": "None of these values has been checked against measurements.", "atoms_in_the_cell": {"Al": 4, "N": 14, "O": 35, "Si": 25}, "shows_crystalline_order": false, "formation_energy_ev_per_atom": -2.339, "r2scan_gap_ev": 4.155, "hse06_gap_ev": 5.091, "relaxation": {"converged": true, "steps": 5, "energy_change_ev": -0.098, "largest_force_left_ev_per_angstrom": 0.044}, "structure_from_the_learned_potential": {"cubic_cell_side_angstrom": 10.021, "positions_angstrom": {"Al": [[3.148, 7.943, 6.118], [3.487, 7.502, 0.369], [2.608, 8.934, 3.348], [3.614, 4.206, 1.665]], "N": [[5.69, 7.915, 2.433], [6.954, 9.071, 7.388], [0.142, 5.632, 4.482], [9.196, 6.548, 9.769], [7.511, 6.214, 7.138], [4.036, 5.96, 1.193], [6.522, 7.25, 5.095], [3.456, 3.606, 3.578], [5.078, 8.443, 9.732], [2.872, 0.736, 3.1], [5.849, 2.443, 3.769], [5.202, 0.592, 1.483], [2.007, 9.447, 6.315], [9.241, 8.079, 5.576]], "O": [[3.888, 8.203, 4.449], [0.09, 5.708, 7.376], [9.17, 2.888, 3.73], [6.738, 1.469, 6.182], [7.502, 9.161, 0.922], [8.978, 4.956, 2.217], [4.492, 7.735, 7.171], [8.033, 1.573, 8.432], [5.073, 3.234, 1.292], [5.589, 5.243, 3.198], [0.273, 1.945, 1.629], [7.557, 2.092, 1.731], [3.112, 8.828, 1.601], [5.405, 4.593, 5.598], [8.951, 0.201, 2.873], [0.071, 8.915, 0.719], [4.387, 0.2, 7.69], [0.08, 8.501, 8.11], [8.887, 7.487, 2.529], [1.858, 4.232, 6.255], [9.25, 0.361, 6.572], [2.299, 1.923, 7.382], [2.151, 3.686, 0.895], [1.504, 2.079, 4.933], [2.521, 1.164, 0.383], [6.915, 6.05, 1.061], [5.958, 9.79, 4.378], [0.434, 2.479, 9.246], [1.119, 8.161, 3.631], [7.742, 4.753, 4.739], [8.416, 4.154, 8.738], [2.018, 6.737, 5.945], [1.937, 7.397, 9.606], [4.018, 1.385, 5.437], [9.763, 2.871, 6.843]], "Si": [[1.286, 2.75, 6.395], [5.273, 8.832, 8.075], [5.711, 1.255, 4.959], [8.871, 9.049, 1.756], [9.151, 2.758, 8.363], [8.743, 5.68, 8.253], [2.888, 2.088, 4.082], [5.552, 8.236, 4.094], [5.878, 9.055, 1.1], [5.049, 3.982, 4.084], [3.46, 0.473, 1.522], [8.492, 6.168, 1.284], [0.4, 7.815, 9.544], [0.988, 5.556, 6.034], [9.032, 4.505, 3.808], [8.97, 1.827, 2.51], [7.733, 0.592, 7.162], [5.518, 6.255, 1.915], [0.272, 9.114, 6.609], [7.621, 7.799, 6.355], [3.103, 0.656, 6.806], [9.894, 7.328, 4.158], [5.935, 2.095, 2.017], [1.369, 2.351, 0.535], [6.711, 5.607, 5.665]]}}, "structure_relaxed_by_dft": {"cubic_cell_side_angstrom": 10.021, "positions_angstrom": {"Al": [[3.139, 7.942, 6.133], [3.49, 7.482, 0.361], [2.602, 8.956, 3.342], [3.598, 4.206, 1.641]], "N": [[5.686, 7.904, 2.435], [6.958, 9.072, 7.376], [0.114, 5.634, 4.48], [9.206, 6.538, 9.773], [7.513, 6.217, 7.141], [4.036, 5.954, 1.2], [6.507, 7.244, 5.111], [3.465, 3.63, 3.578], [5.084, 8.43, 9.723], [2.882, 0.758, 3.088], [5.849, 2.431, 3.756], [5.214, 0.577, 1.481], [2.024, 9.464, 6.356], [9.238, 8.078, 5.578]], "O": [[3.87, 8.2, 4.455], [0.075, 5.687, 7.383], [9.142, 2.884, 3.74], [6.753, 1.467, 6.172], [7.512, 9.151, 0.909], [8.91, 4.945, 2.227], [4.482, 7.721, 7.184], [8.033, 1.569, 8.419], [5.046, 3.214, 1.297], [5.655, 5.22, 3.179], [0.297, 1.932, 1.671], [7.561, 2.089, 1.719], [3.113, 8.837, 1.595], [5.375, 4.608, 5.598], [8.947, 0.196, 2.868], [0.082, 8.911, 0.717], [4.404, 0.198, 7.68], [0.076, 8.49, 8.1], [8.873, 7.485, 2.528], [1.872, 4.265, 6.222], [9.269, 0.37, 6.569], [2.339, 1.963, 7.393], [2.119, 3.699, 0.907], [1.537, 2.076, 4.95], [2.538, 1.175, 0.388], [6.903, 6.072, 1.024], [5.942, 9.777, 4.4], [0.427, 2.448, 9.266], [1.106, 8.166, 3.606], [7.724, 4.731, 4.771], [8.417, 4.14, 8.729], [1.936, 6.799, 5.965], [1.946, 7.398, 9.58], [4.03, 1.403, 5.438], [9.807, 2.881, 6.866]], "Si": [[1.328, 2.775, 6.402], [5.272, 8.82, 8.066], [5.721, 1.253, 4.954], [8.877, 9.048, 1.751], [9.159, 2.746, 8.366], [8.738, 5.665, 8.261], [2.912, 2.104, 4.077], [5.538, 8.228, 4.095], [5.884, 9.042, 1.097], [5.059, 3.988, 4.077], [3.471, 0.47, 1.516], [8.475, 6.178, 1.285], [0.409, 7.81, 9.538], [0.963, 5.573, 6.032], [8.996, 4.505, 3.813], [8.968, 1.824, 2.511], [7.745, 0.59, 7.147], [5.519, 6.241, 1.907], [0.289, 9.12, 6.607], [7.616, 7.792, 6.356], [3.128, 0.684, 6.813], [9.893, 7.328, 4.156], [5.934, 2.086, 2.003], [1.38, 2.347, 0.545], [6.694, 5.597, 5.687]]}}, "run_times": ["a learned potential's quench at 7 K/ps in LAMMPS, 4 melts to a run, 4 runs (401 to 403 atoms): 3,925 to 4,078 s each on 4 vCPUs (AMD EPYC).", "a learned potential's quench of 6 small cells in LAMMPS (78 atoms): 218 s on 4 vCPUs (AMD EPYC).", "r²SCAN relaxation, 6 runs (78 to 81 atoms): 12 to 61 s each on 16 vCPUs (AMD EPYC, Intel Xeon).", "r²SCAN single point, 6 runs (78 to 81 atoms): 5 to 15 s each on 16 vCPUs (AMD EPYC, Intel Xeon).", "HSE06 single point, 6 runs (78 to 81 atoms): 11 to 30 s each on 16 vCPUs (AMD EPYC, Intel Xeon)."]}